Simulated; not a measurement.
{"series": "added HX (3.6 per nm²), on a rearranged form of amorphous Al₂O₃ with OH", "what_changes": "the halogen X", "about": "These values are gathered from the members' own records, and the series may have further members that aren't given here. A pair of members is compared in the methods that have both. The methods disagree on it if two put it in opposite orders, each by more than any stated margin, and it's otherwise too close to tell if one is within that margin. Signs are counted likewise. A percentage is null where the mean size is within the margin. Agreement between methods doesn't show that they're right.", "quantities": [{"quantity": "the mean energy of HX(g) → HX(surface, split or whole), in eV", "methods_and_checks": ["r²SCAN+rVV10, on the lowest structures that a search on learned potentials and DFT's relaxations found. A mean or a change counts from the starting surface. RPBE, rev-vdW-DF2 and HSE06 are single points on the r²SCAN+rVV10 structures and lattice, and of those only rev-vdW-DF2 has dispersion. The cell keeps the untreated lattice, so a modified layer can be strained. Energies have no zero-point, thermal or spin–orbit terms, and none is a barrier. These values haven't been checked against measurements. The starting surface is a rearranged form, which a search with nothing added found below the surface as it was first made."], "members": [{"member": "F", "note": "Back bonds broken in the cell: 6. Added atoms that lie beneath a neighbour, other than H on N, O or a halogen: 0. Atoms other than H, N, O, S and halogens that lie over 1.2 Å from the starting places that they best match: 3 Al (up to 1.8 Å). Still whole: 0 of the 4 HF. New bonds among the surface's own atoms: 2 Al–O. New bonds to the starting surface's terminal groups aren't counted, though those can take part.", "r²SCAN+rVV10": -1.57, "RPBE": -1.04, "rev-vdW-DF2": -1.38, "HSE06": -1.35}, {"member": "Cl", "note": "Back bonds broken in the cell: 3. Added atoms that lie beneath a neighbour, other than H on N, O or a halogen: 0. Atoms other than H, N, O, S and halogens that lie over 1.2 Å from the starting places that they best match: 1 Al (up to 1.2 Å). Still whole: 0 of the 4 HCl. New bonds to the starting surface's terminal groups aren't counted, though those can take part. Formed, and still on the surface: 1 H₂O (1 bonded to an atom of the surface).", "r²SCAN+rVV10": -1.24, "RPBE": -0.62, "rev-vdW-DF2": -1.07, "HSE06": -0.99}], "agreement": {"margin": 0.03, "all methods": {"on_each_member's_sign": {"agree": 2, "disagree": 0}, "on_each_pair's_order": {"agree": 1, "disagree": 0}}, "RPBE against r²SCAN+rVV10": {"on_each_member's_sign": {"agree": 2, "disagree": 0}, "on_each_pair's_order": {"agree": 1, "disagree": 0}, "mean_difference": 0.575, "mean_absolute_difference_as_percent_of_the_mean_size": 40.9, "mean_absolute_difference_in_changes_between_members_as_percent_of_their_mean_size": 27.3}, "rev-vdW-DF2 against r²SCAN+rVV10": {"on_each_member's_sign": {"agree": 2, "disagree": 0}, "on_each_pair's_order": {"agree": 1, "disagree": 0}, "mean_difference": 0.18, "mean_absolute_difference_as_percent_of_the_mean_size": 12.8, "mean_absolute_difference_in_changes_between_members_as_percent_of_their_mean_size": 6.1}, "HSE06 against r²SCAN+rVV10": {"on_each_member's_sign": {"agree": 2, "disagree": 0}, "on_each_pair's_order": {"agree": 1, "disagree": 0}, "mean_difference": 0.235, "mean_absolute_difference_as_percent_of_the_mean_size": 16.7, "mean_absolute_difference_in_changes_between_members_as_percent_of_their_mean_size": 9.1}}}, {"quantity": "the rise of the vacuum level over the slab's inside, in eV", "methods_and_checks": ["r²SCAN+rVV10, on the lowest structures that a search on learned potentials and DFT's relaxations found. A mean or a change counts from the starting surface. RPBE, rev-vdW-DF2 and HSE06 are single points on the r²SCAN+rVV10 structures and lattice, and of those only rev-vdW-DF2 has dispersion. The cell keeps the untreated lattice, so a modified layer can be strained. Energies have no zero-point, thermal or spin–orbit terms, and none is a barrier. These values haven't been checked against measurements. The starting surface is a rearranged form, which a search with nothing added found below the surface as it was first made. A rebuilt layer's shift of levels depends on the structure that its search ended in, which all the methods share. In 76 such layers a second search moved it by a mean 22% (0.24 eV) in r²SCAN+rVV10, and by up to 2 eV, with a change of sign. It moved 78 plain overlayers' shifts by a mean 4%, and seven of those by 0.05 to 0.5 eV."], "members": [{"member": "F", "r²SCAN+rVV10": 0.85, "RPBE": 0.84, "rev-vdW-DF2": 0.81, "HSE06": 0.88}, {"member": "Cl", "r²SCAN+rVV10": 1.93, "RPBE": 1.91, "rev-vdW-DF2": 1.83, "HSE06": 1.97}], "agreement": {"margin": 0.03, "all methods": {"on_each_member's_sign": {"agree": 2, "disagree": 0}, "on_each_pair's_order": {"agree": 1, "disagree": 0}}, "RPBE against r²SCAN+rVV10": {"on_each_member's_sign": {"agree": 2, "disagree": 0}, "on_each_pair's_order": {"agree": 1, "disagree": 0}, "mean_difference": -0.015, "mean_absolute_difference_as_percent_of_the_mean_size": 1.1, "mean_absolute_difference_in_changes_between_members_as_percent_of_their_mean_size": 0.9}, "rev-vdW-DF2 against r²SCAN+rVV10": {"on_each_member's_sign": {"agree": 2, "disagree": 0}, "on_each_pair's_order": {"agree": 1, "disagree": 0}, "mean_difference": -0.07, "mean_absolute_difference_as_percent_of_the_mean_size": 5.0, "mean_absolute_difference_in_changes_between_members_as_percent_of_their_mean_size": 5.6}, "HSE06 against r²SCAN+rVV10": {"on_each_member's_sign": {"agree": 2, "disagree": 0}, "on_each_pair's_order": {"agree": 1, "disagree": 0}, "mean_difference": 0.035, "mean_absolute_difference_as_percent_of_the_mean_size": 2.5, "mean_absolute_difference_in_changes_between_members_as_percent_of_their_mean_size": 0.9}}}, {"quantity": "the energy to take off AlX₃(g), in eV", "methods_and_checks": ["r²SCAN+rVV10. Each value is one local removal from the lowest structure that a search found, with ligands from within 5 Å. What stays behind was only relaxed, so a value is an upper bound, and can jump by several eV between members with the atom that was within reach and how well its hole heals. All the methods share those structures, so their agreement doesn't make such a jump a trend in etching. None has been checked against a measurement. RPBE, rev-vdW-DF2 and HSE06 are single points on the r²SCAN+rVV10 structures and lattice, and of those only rev-vdW-DF2 has dispersion. The cell keeps the untreated lattice, so a modified layer can be strained. Energies have no zero-point, thermal or spin–orbit terms, and none is a barrier."], "members": [{"member": "F", "note": "Bonds cut: 4 Al–O and 4 Al–F. It had none of its 3 ligands, and took 3 from other atoms.", "r²SCAN+rVV10": 4.53, "RPBE": 2.85, "rev-vdW-DF2": 3.86, "HSE06": 3.9}, {"member": "Cl", "note": "Bonds cut: 4 Al–O and 1 Al–Cl. It had 1 of its 3 ligands, and took 2 from other atoms.", "r²SCAN+rVV10": 3.48, "RPBE": 1.63, "rev-vdW-DF2": 3.05, "HSE06": 2.62}], "agreement": {"margin": 0.03, "all methods": {"on_each_member's_sign": {"agree": 2, "disagree": 0}, "on_each_pair's_order": {"agree": 1, "disagree": 0}}, "RPBE against r²SCAN+rVV10": {"on_each_member's_sign": {"agree": 2, "disagree": 0}, "on_each_pair's_order": {"agree": 1, "disagree": 0}, "mean_difference": -1.77, "mean_absolute_difference_as_percent_of_the_mean_size": 44.1, "mean_absolute_difference_in_changes_between_members_as_percent_of_their_mean_size": 16.2}, "rev-vdW-DF2 against r²SCAN+rVV10": {"on_each_member's_sign": {"agree": 2, "disagree": 0}, "on_each_pair's_order": {"agree": 1, "disagree": 0}, "mean_difference": -0.55, "mean_absolute_difference_as_percent_of_the_mean_size": 13.7, "mean_absolute_difference_in_changes_between_members_as_percent_of_their_mean_size": 22.9}, "HSE06 against r²SCAN+rVV10": {"on_each_member's_sign": {"agree": 2, "disagree": 0}, "on_each_pair's_order": {"agree": 1, "disagree": 0}, "mean_difference": -0.745, "mean_absolute_difference_as_percent_of_the_mean_size": 18.6, "mean_absolute_difference_in_changes_between_members_as_percent_of_their_mean_size": 21.9}}}, {"quantity": "the energy to take off H₂O(g), in eV", "methods_and_checks": ["r²SCAN+rVV10. Each value is one local removal from the lowest structure that a search found, with ligands from within 5 Å. What stays behind was only relaxed, so a value is an upper bound, and can jump by several eV between members with the atom that was within reach and how well its hole heals. All the methods share those structures, so their agreement doesn't make such a jump a trend in etching. None has been checked against a measurement. RPBE, rev-vdW-DF2 and HSE06 are single points on the r²SCAN+rVV10 structures and lattice, and of those only rev-vdW-DF2 has dispersion. The cell keeps the untreated lattice, so a modified layer can be strained. Energies have no zero-point, thermal or spin–orbit terms, and none is a barrier."], "members": [{"member": "F", "note": "Bonds cut: 1 Al–O. It had 2 of its 2 ligands already. With the rest in its lowest known form it would be 1.01 eV in r²SCAN+rVV10.", "r²SCAN+rVV10": 1.32, "RPBE": 0.5, "rev-vdW-DF2": 1.13, "HSE06": 0.94}, {"member": "Cl", "note": "Bonds cut: 1 Al–O. It had 2 of its 2 ligands already.", "r²SCAN+rVV10": 1.25, "RPBE": 0.59, "rev-vdW-DF2": 1.11, "HSE06": 0.94}], "agreement": {"margin": 0.03, "all methods": {"on_each_member's_sign": {"agree": 2, "disagree": 0}, "on_each_pair's_order": {"agree": 0, "disagree": 1}}, "RPBE against r²SCAN+rVV10": {"on_each_member's_sign": {"agree": 2, "disagree": 0}, "on_each_pair's_order": {"agree": 0, "disagree": 1}, "mean_difference": -0.74, "mean_absolute_difference_as_percent_of_the_mean_size": 57.6, "mean_absolute_difference_in_changes_between_members_as_percent_of_their_mean_size": 228.6}, "rev-vdW-DF2 against r²SCAN+rVV10": {"on_each_member's_sign": {"agree": 2, "disagree": 0}, "on_each_pair's_order": {"agree": 0, "disagree": 0, "too_close_to_tell": 1}, "mean_difference": -0.165, "mean_absolute_difference_as_percent_of_the_mean_size": 12.8, "mean_absolute_difference_in_changes_between_members_as_percent_of_their_mean_size": 71.4}, "HSE06 against r²SCAN+rVV10": {"on_each_member's_sign": {"agree": 2, "disagree": 0}, "on_each_pair's_order": {"agree": 0, "disagree": 0, "too_close_to_tell": 1}, "mean_difference": -0.345, "mean_absolute_difference_as_percent_of_the_mean_size": 26.8, "mean_absolute_difference_in_changes_between_members_as_percent_of_their_mean_size": 100.0}}}]}